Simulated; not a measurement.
{"series": "Ordered monolayers: R–NH₂ → RNH₂*; bare Rh(111); 3.22 molecules per nm²", "what_changes": "the tail", "about": "These values are gathered from the members' own records, and the series may have further members that aren't given here. A pair of members is compared in the methods that have both. The methods disagree on it if two put it in opposite orders, each by more than any stated margin, and it's otherwise too close to tell if one is within that margin. Signs are counted likewise. A percentage is null where the mean size is within the margin. Agreement between methods doesn't show that they're right.", "quantities": [{"quantity": "the energy of the equation, per molecule, in eV", "methods_and_checks": ["Plane-wave PAW DFT in VASP 6.6.1, at 0 K with no vibrations. rev-vdW-DF2 relaxed the structures, and r²SCAN+rVV10, optB88-vdW and BEEF-vdW are single points on those. These calculations missed our marks against measured monolayers, as their changes of work function are off by 69 to 87%, mostly too negative, and their energies are unchecked. A second, harder search of 55 random layers found a packing over 0.1 eV lower for 3 of them, by up to 0.3 eV (16%). It moved their changes of work function, which depend strongly on the packing, by about 0.14 eV (12%) on average, and by up to 1.6 eV."], "members": [{"member": "R = phenyl", "note": "A ring has leant over, and binds the metal through its own carbons, so its values are unlike an upright layer's, which in BEEF-vdW is often the lower.", "rev-vdW-DF2": -1.73, "r²SCAN+rVV10": -2.02, "optB88-vdW": -1.68, "BEEF-vdW": -0.82}, {"member": "R = 1H,1H,2H,2H-perfluorodecyl", "rev-vdW-DF2": -1.8, "r²SCAN+rVV10": -2.17, "optB88-vdW": -2.31, "BEEF-vdW": -1.56}], "agreement": {"margin": 0.1, "all methods": {"on_each_member's_sign": {"agree": 2, "disagree": 0}, "on_each_pair's_order": {"agree": 0, "disagree": 0, "too_close_to_tell": 1}}, "r²SCAN+rVV10 against rev-vdW-DF2": {"on_each_member's_sign": {"agree": 2, "disagree": 0}, "on_each_pair's_order": {"agree": 0, "disagree": 0, "too_close_to_tell": 1}, "mean_difference": -0.33, "mean_absolute_difference_as_percent_of_the_mean_size": 18.7, "mean_absolute_difference_in_changes_between_members_as_percent_of_their_mean_size": null}, "optB88-vdW against rev-vdW-DF2": {"on_each_member's_sign": {"agree": 2, "disagree": 0}, "on_each_pair's_order": {"agree": 0, "disagree": 0, "too_close_to_tell": 1}, "mean_difference": -0.23, "mean_absolute_difference_as_percent_of_the_mean_size": 15.9, "mean_absolute_difference_in_changes_between_members_as_percent_of_their_mean_size": null}, "BEEF-vdW against rev-vdW-DF2": {"on_each_member's_sign": {"agree": 2, "disagree": 0}, "on_each_pair's_order": {"agree": 0, "disagree": 0, "too_close_to_tell": 1}, "mean_difference": 0.575, "mean_absolute_difference_as_percent_of_the_mean_size": 32.6, "mean_absolute_difference_in_changes_between_members_as_percent_of_their_mean_size": null}}}, {"quantity": "the change of work function, in eV", "methods_and_checks": ["Plane-wave PAW DFT in VASP 6.6.1, at 0 K with no vibrations. rev-vdW-DF2 relaxed the structures, and r²SCAN+rVV10, optB88-vdW and BEEF-vdW are single points on those. These calculations missed our marks against measured monolayers, as their changes of work function are off by 69 to 87%, mostly too negative, and their energies are unchecked. A second, harder search of 55 random layers found a packing over 0.1 eV lower for 3 of them, by up to 0.3 eV (16%). It moved their changes of work function, which depend strongly on the packing, by about 0.14 eV (12%) on average, and by up to 1.6 eV."], "members": [{"member": "R = phenyl", "note": "A ring has leant over, and binds the metal through its own carbons, so its values are unlike an upright layer's, which in BEEF-vdW is often the lower.", "rev-vdW-DF2": -2.45, "r²SCAN+rVV10": -2.45, "optB88-vdW": -2.42, "BEEF-vdW": -2.29}, {"member": "R = 1H,1H,2H,2H-perfluorodecyl", "rev-vdW-DF2": -1.07, "r²SCAN+rVV10": -1.06, "optB88-vdW": -1.06, "BEEF-vdW": -0.97}], "agreement": {"margin": 0.3, "all methods": {"on_each_member's_sign": {"agree": 2, "disagree": 0}, "on_each_pair's_order": {"agree": 1, "disagree": 0}}, "r²SCAN+rVV10 against rev-vdW-DF2": {"on_each_member's_sign": {"agree": 2, "disagree": 0}, "on_each_pair's_order": {"agree": 1, "disagree": 0}, "mean_difference": 0.005, "mean_absolute_difference_as_percent_of_the_mean_size": 0.3, "mean_absolute_difference_in_changes_between_members_as_percent_of_their_mean_size": 0.7}, "optB88-vdW against rev-vdW-DF2": {"on_each_member's_sign": {"agree": 2, "disagree": 0}, "on_each_pair's_order": {"agree": 1, "disagree": 0}, "mean_difference": 0.02, "mean_absolute_difference_as_percent_of_the_mean_size": 1.1, "mean_absolute_difference_in_changes_between_members_as_percent_of_their_mean_size": 1.4}, "BEEF-vdW against rev-vdW-DF2": {"on_each_member's_sign": {"agree": 2, "disagree": 0}, "on_each_pair's_order": {"agree": 1, "disagree": 0}, "mean_difference": 0.13, "mean_absolute_difference_as_percent_of_the_mean_size": 7.4, "mean_absolute_difference_in_changes_between_members_as_percent_of_their_mean_size": 4.3}}}]}